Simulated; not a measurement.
{"series": "Adsorption of trimethylsilyl compounds, Me3SiX, on β-Si₃N₄(0001) with 6.0 OH and 6.0 NH per nm², beyond DFT", "what_changes": "the group X", "about": "These values are gathered from the members' own records, and the series may have further members that aren't given here. A pair of members is compared in the methods that have both. The methods disagree on it if two put it in opposite orders, each by more than any stated margin, and it's otherwise too close to tell if one is within that margin. Signs are counted likewise. A percentage is null where the mean size is within the margin. Agreement between methods doesn't show that they're right.", "quantities": [{"quantity": "adsorption energy, in eV", "methods_and_checks": ["Plane-wave PAW DFT, with one adsorbate in a periodic slab's cell. A learned potential proposed the poses, r²SCAN+rVV10 relaxed the best, and the other functionals took its lowest structure, which they relaxed again on metals and left as it was elsewhere, so another form may be lower in them. Each value is for the lowest structure found in which the adsorbate stays whole, counted from the clean slab and the free adsorbate, and is negative for binding. A member that reacted in every start, or in effect in its lowest structure, is missing. Reactions weren't searched for and no barrier was calculated, so a member with no remark on a lower product may be only metastable too. Members can also differ in their cell, as each one's coverage shows, and unlike surfaces in their slab's thickness and in how fully they're ended. The methods beyond DFT are single points on r²SCAN+rVV10's structures. The RPA takes the whole slab and PBEsol's orbitals, and rSE adds renormalised single excitations. A CCSD(T)-corrected value is RPA+rSE's on the slab, or failing that r²SCAN+rVV10's, plus CCSD(T)'s difference from it on a capped cluster."], "members": [{"member": "SiMe3Cl", "note": "0.7 per nm²; hydrogen-bonded; counted from a metastable form of the clean slab; in r²SCAN+rVV10 its class is unchecked against measurements; in CCSD(T) its class is unchecked against measurements", "CCSD(T)-corrected": -0.38, "RPA+rSE": -0.4, "RPA": -0.32, "r²SCAN+rVV10": -0.46, "rev-vdW-DF2": -0.4, "RPBE-D3": -0.41, "HSE06-D3": -0.51, "ωB97M-V": -0.51}, {"member": "SiMe3(NMe2)", "note": "0.7 per nm²; hydrogen-bonded; counted from a metastable form of the clean slab; in r²SCAN+rVV10 its class is unchecked against measurements; in CCSD(T) its class is unchecked against measurements", "CCSD(T)-corrected": -0.79, "RPA+rSE": -0.85, "RPA": -0.71, "r²SCAN+rVV10": -0.94, "rev-vdW-DF2": -0.92, "RPBE-D3": -0.9, "HSE06-D3": -0.99, "ωB97M-V": -0.9}], "agreement": {"margin": 0.05, "all methods": {"on_each_member's_sign": {"agree": 2, "disagree": 0}, "on_each_pair's_order": {"agree": 1, "disagree": 0}}, "RPA+rSE against CCSD(T)-corrected": {"on_each_member's_sign": {"agree": 2, "disagree": 0}, "on_each_pair's_order": {"agree": 1, "disagree": 0}, "mean_difference": -0.04, "mean_absolute_difference_as_percent_of_the_mean_size": 6.8, "mean_absolute_difference_in_changes_between_members_as_percent_of_their_mean_size": 9.8}, "RPA against CCSD(T)-corrected": {"on_each_member's_sign": {"agree": 2, "disagree": 0}, "on_each_pair's_order": {"agree": 1, "disagree": 0}, "mean_difference": 0.07, "mean_absolute_difference_as_percent_of_the_mean_size": 12.0, "mean_absolute_difference_in_changes_between_members_as_percent_of_their_mean_size": 4.9}, "r²SCAN+rVV10 against CCSD(T)-corrected": {"on_each_member's_sign": {"agree": 2, "disagree": 0}, "on_each_pair's_order": {"agree": 1, "disagree": 0}, "mean_difference": -0.115, "mean_absolute_difference_as_percent_of_the_mean_size": 19.7, "mean_absolute_difference_in_changes_between_members_as_percent_of_their_mean_size": 17.1}, "rev-vdW-DF2 against CCSD(T)-corrected": {"on_each_member's_sign": {"agree": 2, "disagree": 0}, "on_each_pair's_order": {"agree": 1, "disagree": 0}, "mean_difference": -0.075, "mean_absolute_difference_as_percent_of_the_mean_size": 12.8, "mean_absolute_difference_in_changes_between_members_as_percent_of_their_mean_size": 26.8}, "RPBE-D3 against CCSD(T)-corrected": {"on_each_member's_sign": {"agree": 2, "disagree": 0}, "on_each_pair's_order": {"agree": 1, "disagree": 0}, "mean_difference": -0.07, "mean_absolute_difference_as_percent_of_the_mean_size": 12.0, "mean_absolute_difference_in_changes_between_members_as_percent_of_their_mean_size": 19.5}, "HSE06-D3 against CCSD(T)-corrected": {"on_each_member's_sign": {"agree": 2, "disagree": 0}, "on_each_pair's_order": {"agree": 1, "disagree": 0}, "mean_difference": -0.165, "mean_absolute_difference_as_percent_of_the_mean_size": 28.2, "mean_absolute_difference_in_changes_between_members_as_percent_of_their_mean_size": 17.1}, "ωB97M-V against CCSD(T)-corrected": {"on_each_member's_sign": {"agree": 2, "disagree": 0}, "on_each_pair's_order": {"agree": 1, "disagree": 0}, "mean_difference": -0.12, "mean_absolute_difference_as_percent_of_the_mean_size": 20.5, "mean_absolute_difference_in_changes_between_members_as_percent_of_their_mean_size": 4.9}}}]}